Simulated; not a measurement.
{"material": "F-43m GaAs(110) on P6₃/m Si₃N₄(10-10)", "family": "junctions of semiconductors and insulators", "design": {"substrate": "Si3N4", "film": "GaAs", "fit": 1}, "method": "One abrupt interface between two stoichiometric slabs in vacuum, at 0 K, with the film strained to the substrate. Each crystal was relaxed beforehand in r²SCAN+rVV10 in VASP. The learned potential PET-MAD ranked its faces and endings, and with D3 chose the arrangement, and but for a ferromagnet set the film's thinning and inner displacements and each slab's far face, which DFT holds as they are. r²SCAN+rVV10 in our DFT code (PAW, 480 eV, dipole correction) relaxed up to 6 Å on each side of the interface, and the same atoms of each slab alone, for up to three pairs of endings. The values are those of the pair with the highest work of separation less what its two cuts cost in the potential. Band edges are those of the unstrained bulk crystals in HSE06, plus any spin–orbit shift from r²SCAN in VASP, lined up by the atoms' potentials in each slab's middle, and followed to the interface along any field there.", "check_against_measurements": {"summary": "The valence offsets were compared with published measurements on 103 pairs, whatever face was measured, and the conduction offsets on 40, many of them derived from measured gaps. They were 0.91 and 0.93 eV off (root mean square). Half of the valence offsets were within 0.38 eV, but 19 missed by over 1 eV, and the worst by 3.9 eV. Sorted afterwards, those with a face that is said to be made neutral by a partly filled plane, or with a warning of a field, did no better than predicting no change, and those with a gap of over 6 eV were about 1.2 eV off. The work and the dipole are unchecked. About a fifth of the library was added after this comparison: most of its magnets, ordered alloys and semimetals, every crystal of over 24 atoms, and those with Pr, Nd or a noble gas.", "properties": {"valence offset": {"bar": "missed, with a mean error in a change of 0.92 eV, against a bar of 0.35 and 1.76 for predicting no change", "least_change_taken_as_resolved": "0.95 eV"}, "conduction offset": {"bar": "missed, with a mean error in a change of 0.70 eV, against a bar of 0.35 and 1.42 for predicting no change", "least_change_taken_as_resolved": "0.95 eV"}}}, "known_limit": "Our DFT code often warns that a k-mesh, which is shifted off Γ, lacks the crystal's symmetry. For 107 bulk crystals with that warning, the HSE06 gaps were within 0.1 eV of VASP's. Its effect on the slabs is untested.", "warnings": ["Nothing tests whether the two crystals would react, or whether this interface could be grown. Other faces, endings or oxygen contents can give very different values."], "caution": "Some of these results are doubtful; see the notes after them.", "substrate": {"formula": "Si3N4", "space_group": "P6_3/m", "lattice_lengths_A": [7.597, 7.597, 2.903], "face": "(10-10)", "cells_in_the_ending": 1, "outer_planes_before_relaxing": "Si, N₃ at 0.6 Å, Si at 1.1 Å, Si at 1.5 Å", "hse06_gap_eV": 5.79, "spin_orbit_coupling_included": false, "bare_ionisation_energy_eV": 7.53, "bare_electron_affinity_eV": 1.74}, "film": {"formula": "GaAs", "space_group": "F-43m", "lattice_lengths_A": [5.65, 5.65, 5.65], "face": "(110)", "cells_in_the_ending": 1, "outer_planes_before_relaxing": "GaAs, GaAs at 2.0 Å", "hse06_gap_eV": 1.31, "spin_orbit_coupling_included": true, "bare_ionisation_energy_eV": 5.15, "bare_electron_affinity_eV": 3.84}, "fit": "2 cells of GaAs(110) on 2 of Si₃N₄(10-10), with [001] along [0001], in 44.1 Å² and 132 atoms; the film is strained by +2.8% and −4.9% in the plane and −0.1% along its normal", "values": {"valence_offset_eV": 1.04, "conduction_offset_eV": -3.45, "work_of_separation_J_per_m2": 1.64, "shortest_distance_across_A": 1.89, "interface_dipole_eV": -1.34, "alignment": "straddling (type I), with the lower conduction edge in GaAs and the higher valence edge in GaAs"}, "standard_errors": {"valence_offset_eV": 0.05, "conduction_offset_eV": 0.05}, "definitions": {"valence_offset_eV": "The film's valence edge less the substrate's.", "conduction_offset_eV": "The film's conduction edge less the substrate's.", "work_of_separation_J_per_m2": "The energy to part the interface into two relaxed slabs, with the film still strained.", "shortest_distance_across_A": "The shortest distance between an atom of the substrate and one of the film.", "interface_dipole_eV": "How far joining raises the film's levels against the substrate's, from where a common vacuum level puts them.", "standard_errors": "Rough allowances for tied endings, a field in a slab or charge in r²SCAN's bands. They aren't statistical, and leave out the method's own error."}, "search": ["the learned potential PET-MAD, with D3's dispersion, relaxed 32 placings, and has a work of separation of 1.54 J/m² for this one", "Si₃N₄ ends, before relaxing and in one cell of its face, in Si, N₃ at 0.6 Å, Si at 1.1 Å, Si at 1.5 Å", "GaAs ends, before relaxing and in one cell of its face, in GaAs, GaAs at 2.0 Å"], "other_endings": [], "bonding": "shortest distance across 1.89 Å (Ga–N, the film's atom first); contacts within 1.17 times their covalent radii and 0.7 Å of both atoms' shortest: Ga–N 4.5 per nm² at 1.89–1.97 Å, Ga–Si 2.3 per nm² at 2.42 Å, As–Si 2.3 per nm² at 2.45 Å", "structure": {"cell_A": [[5.805, 0.0, 0.0], [0.0, 7.597, 0.0], [0.0, 0.0, 56.0]], "symbols": "Si N N N Si Si N N Si Si N N N Si Si N N N Si Si N N Si Si N N N Si Si N N N Si Si N N Si Si N N N Si Si N N N Si Si N N Si Si N N N Si Si N N N Si Si N N Si Si N N N Si Si N N N Si Si N N Si Si N N N Si Ga As Ga As Ga As Ga As Ga As Ga As Ga As Ga As Ga As Ga As Ga As Ga As Ga As Ga As Ga As Ga As Ga As Ga As Ga As Ga As Ga As Ga As Ga As Ga As", "substrate_atoms": 84, "positions_from_the_learned_potential_A": [[0.72, 7.37, 7.0], [2.18, 3.79, 6.82], [2.18, 6.57, 6.94], [0.73, 1.39, 7.12], [2.18, 2.33, 7.53], [2.18, 5.01, 7.9], [0.73, 5.27, 8.85], [2.18, 2.35, 9.29], [0.73, 2.41, 10.23], [0.72, 5.4, 10.59], [2.18, 6.23, 11.03], [0.73, 1.01, 11.25], [0.73, 3.8, 11.25], [2.18, 0.22, 11.74], [0.73, 3.58, 12.98], [2.18, 7.6, 13.45], [2.18, 2.78, 13.47], [0.73, 5.17, 13.68], [2.18, 6.0, 14.12], [2.18, 1.38, 14.5], [0.73, 1.41, 15.45], [2.18, 6.19, 15.85], [0.73, 6.22, 16.8], [0.73, 1.59, 17.17], [2.18, 2.43, 17.62], [0.73, 4.82, 17.82], [0.73, 0.0, 17.84], [2.18, 4.01, 18.32], [0.73, 7.38, 19.55], [2.18, 3.81, 20.03], [2.17, 6.58, 20.07], [0.72, 1.38, 20.2], [2.17, 2.2, 20.67], [2.17, 5.17, 21.09], [0.74, 5.19, 22.07], [2.15, 2.34, 22.37], [0.71, 2.37, 23.35], [0.74, 5.2, 23.83], [2.18, 6.06, 24.37], [0.65, 0.83, 24.17], [0.84, 3.63, 24.5], [2.13, 0.16, 24.73], [3.63, 7.37, 7.0], [5.08, 3.79, 6.82], [5.08, 6.57, 6.94], [3.63, 1.39, 7.12], [5.08, 2.33, 7.53], [5.08, 5.01, 7.9], [3.63, 5.27, 8.85], [5.08, 2.35, 9.29], [3.63, 2.41, 10.23], [3.63, 5.4, 10.59], [5.08, 6.23, 11.03], [3.63, 1.01, 11.25], [3.63, 3.8, 11.25], [5.08, 0.22, 11.74], [3.63, 3.58, 12.98], [5.08, 7.6, 13.45], [5.08, 2.78, 13.47], [3.63, 5.17, 13.68], [5.08, 6.0, 14.12], [5.08, 1.38, 14.5], [3.63, 1.41, 15.45], [5.08, 6.19, 15.85], [3.63, 6.22, 16.8], [3.63, 1.59, 17.17], [5.08, 2.43, 17.62], [3.63, 4.82, 17.82], [3.63, 0.0, 17.84], [5.08, 4.01, 18.32], [3.63, 7.38, 19.55], [5.08, 3.82, 20.03], [5.08, 6.58, 20.07], [3.63, 1.38, 20.22], [5.09, 2.22, 20.67], [5.09, 5.18, 21.11], [3.62, 5.22, 22.04], [5.09, 2.41, 22.38], [3.63, 2.35, 23.28], [3.64, 5.22, 23.78], [5.09, 6.02, 24.25], [3.6, 0.82, 24.11], [3.64, 3.63, 24.37], [5.02, 0.06, 24.73], [0.57, 1.77, 48.48], [5.13, 7.47, 49.18], [3.91, 7.48, 47.03], [2.41, 1.78, 46.92], [0.97, 1.78, 44.92], [5.27, 7.48, 44.96], [3.88, 7.48, 42.95], [2.4, 1.78, 42.95], [0.98, 1.78, 40.95], [5.3, 7.48, 40.95], [3.88, 7.48, 38.96], [2.4, 1.78, 38.96], [0.98, 1.78, 36.96], [5.3, 7.48, 36.96], [3.88, 7.48, 34.96], [2.4, 1.78, 34.96], [0.98, 1.78, 32.97], [5.3, 7.48, 32.97], [3.83, 7.49, 31.0], [2.34, 1.83, 30.86], [0.87, 1.72, 28.79], [5.44, 7.34, 29.16], [4.37, 7.36, 27.05], [2.36, 1.21, 26.9], [0.57, 5.57, 48.48], [5.13, 3.67, 49.18], [3.91, 3.68, 47.03], [2.41, 5.58, 46.92], [0.97, 5.58, 44.92], [5.27, 3.68, 44.96], [3.88, 3.68, 42.95], [2.4, 5.58, 42.95], [0.98, 5.58, 40.95], [5.3, 3.68, 40.95], [3.88, 3.68, 38.96], [2.4, 5.58, 38.96], [0.98, 5.58, 36.96], [5.3, 3.68, 36.96], [3.88, 3.68, 34.96], [2.4, 5.58, 34.96], [0.98, 5.58, 32.97], [5.3, 3.68, 32.97], [3.93, 3.66, 30.96], [2.44, 5.53, 31.07], [1.18, 5.42, 29.01], [5.13, 3.79, 28.8], [2.36, 3.41, 25.75], [3.18, 5.03, 27.47]], "relaxed_positions_A": [[0.72, 7.37, 7.0], [2.18, 3.79, 6.82], [2.18, 6.57, 6.94], [0.73, 1.39, 7.12], [2.18, 2.33, 7.53], [2.18, 5.01, 7.9], [0.73, 5.27, 8.85], [2.18, 2.35, 9.29], [0.73, 2.41, 10.23], [0.72, 5.4, 10.59], [2.18, 6.23, 11.03], [0.73, 1.01, 11.25], [0.73, 3.8, 11.25], [2.18, 0.22, 11.74], [0.73, 3.58, 12.98], [2.18, 7.6, 13.45], [2.18, 2.78, 13.47], [0.73, 5.17, 13.68], [2.18, 6.0, 14.12], [2.18, 1.38, 14.5], [0.73, 1.41, 15.45], [2.18, 6.19, 15.85], [0.73, 6.22, 16.8], [0.73, 1.59, 17.17], [2.18, 2.43, 17.62], [0.73, 4.82, 17.82], [0.73, 0.0, 17.84], [2.18, 4.01, 18.32], [0.73, 7.38, 19.55], [2.18, 3.81, 20.03], [2.18, 6.58, 20.07], [0.72, 1.38, 20.2], [2.17, 2.2, 20.67], [2.18, 5.17, 21.1], [0.74, 5.19, 22.07], [2.16, 2.33, 22.38], [0.71, 2.37, 23.36], [0.74, 5.2, 23.83], [2.18, 6.06, 24.38], [0.66, 0.83, 24.19], [0.84, 3.63, 24.51], [2.13, 0.15, 24.73], [3.63, 7.37, 7.0], [5.08, 3.79, 6.82], [5.08, 6.57, 6.94], [3.63, 1.39, 7.12], [5.08, 2.33, 7.53], [5.08, 5.01, 7.9], [3.63, 5.27, 8.85], [5.08, 2.35, 9.29], [3.63, 2.41, 10.23], [3.63, 5.4, 10.59], [5.08, 6.23, 11.03], [3.63, 1.01, 11.25], [3.63, 3.8, 11.25], [5.08, 0.22, 11.74], [3.63, 3.58, 12.98], [5.08, 7.6, 13.45], [5.08, 2.78, 13.47], [3.63, 5.17, 13.68], [5.08, 6.0, 14.12], [5.08, 1.38, 14.5], [3.63, 1.41, 15.45], [5.08, 6.19, 15.85], [3.63, 6.22, 16.8], [3.63, 1.59, 17.17], [5.08, 2.43, 17.62], [3.63, 4.82, 17.82], [3.63, 0.0, 17.84], [5.08, 4.01, 18.32], [3.63, 7.38, 19.55], [5.08, 3.82, 20.03], [5.08, 6.58, 20.07], [3.63, 1.38, 20.22], [5.09, 2.22, 20.67], [5.09, 5.18, 21.11], [3.62, 5.22, 22.05], [5.09, 2.4, 22.38], [3.63, 2.35, 23.29], [3.64, 5.22, 23.79], [5.09, 6.02, 24.26], [3.6, 0.82, 24.13], [3.65, 3.63, 24.38], [5.03, 0.06, 24.77], [0.55, 1.77, 48.5], [5.1, 7.47, 49.2], [3.88, 7.48, 47.05], [2.38, 1.78, 46.94], [0.94, 1.78, 44.95], [5.25, 7.48, 44.98], [3.86, 7.48, 42.97], [2.37, 1.78, 42.97], [0.96, 1.78, 40.98], [5.27, 7.48, 40.98], [3.86, 7.48, 38.98], [2.37, 1.78, 38.98], [0.96, 1.78, 36.98], [5.27, 7.48, 36.98], [3.86, 7.48, 34.99], [2.37, 1.78, 34.99], [0.96, 1.78, 32.99], [5.27, 7.48, 32.99], [3.82, 7.49, 31.01], [2.33, 1.84, 30.9], [0.88, 1.73, 28.82], [5.45, 7.35, 29.18], [4.36, 7.39, 27.07], [2.35, 1.23, 26.92], [0.55, 5.57, 48.5], [5.1, 3.67, 49.2], [3.88, 3.68, 47.05], [2.38, 5.58, 46.94], [0.94, 5.58, 44.95], [5.25, 3.68, 44.98], [3.86, 3.68, 42.97], [2.37, 5.58, 42.97], [0.96, 5.58, 40.98], [5.27, 3.68, 40.98], [3.86, 3.68, 38.98], [2.37, 5.58, 38.98], [0.96, 5.58, 36.98], [5.27, 3.68, 36.98], [3.86, 3.68, 34.99], [2.37, 5.58, 34.99], [0.96, 5.58, 32.99], [5.27, 3.68, 32.99], [3.92, 3.67, 30.97], [2.41, 5.53, 31.09], [1.17, 5.42, 29.01], [5.1, 3.8, 28.8], [2.36, 3.42, 25.75], [3.15, 5.06, 27.46]], "largest_force_eV_per_A": 0.025}, "notes_on_the_results": {"warnings": ["The slab of Si₃N₄ carries a field, by which its levels are put 0.35 eV higher at the interface than in its middle. The values are less sure for that.", "Alone, the slab of Si₃N₄ has states deep in its gap, as a face that isn't fully reconstructed does. Its bare levels, the dipole and the work may therefore be far from a real surface's.", "The interface has rearranged, moving an atom of Ga in GaAs by 2.0 Å. The work includes that, and another search could end elsewhere."]}, "run_times": ["structure search with the learned potential PET-MAD and D3 (132 atoms): 305 s on 16 vCPUs (AMD EPYC).", "r²SCAN+rVV10 potentials and edges of a bulk crystal in our DFT code, 2 runs (2 to 14 atoms): 7 to 9 s each on 16 vCPUs (AMD EPYC, Intel Xeon).", "HSE06 band edges of a bulk crystal in our DFT code, 2 runs (2 to 14 atoms): 11 to 12 s each on 16 vCPUs (AMD EPYC, Intel Xeon).", "r²SCAN+rVV10 relaxation of a slab in our DFT code, 3 runs (48 to 132 atoms): 193 to 1,054 s each on 16 vCPUs (Intel Xeon).", "r²SCAN+rVV10 single point of a slab in our DFT code, 3 runs (48 to 132 atoms): 46 to 150 s each on 16 vCPUs (AMD EPYC, Intel Xeon)."]}